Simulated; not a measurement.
{"formula": "SrCuGa3", "space_group": "I4mm", "property": "orbital make-up of the electronic states", "method": {"name": "r²SCAN, with Löwdin's projections of the states", "program": "our DFT code", "known_error": "In our tests on 61 crystals, our DFT code and VASP agreed within 0.05 eV on a centre and 1 point on a share nine times in ten, but another choice of orbitals often changes a share by 10 to 60% of itself, and typically moves a centre by 0.1 eV, or by 0.3 for an early metal's d and 0.7 for a metal's p."}, "notes": ["Our DFT code projects the states on free atoms' orbitals, made orthogonal by Löwdin's method, and our own script averages over energy, so counts and shares are approximate.", "A shell's centre is the mean energy of the middle 80% of its filled states, over all its element's atoms, and its marks are the means around their 10% and 90% points. Its count includes its share of the bonds, so a formally empty shell has one too.", "Energies are from the Fermi level, and states are counted down to −12 eV, or −17 for Ga 4s and Ga 4p. A shell may have gaps between its marks, so its centre is a mean and needn't be a level. Weight in a distant band can pull a mark far out, and the centre too.", "Densities of states are of both spins, and are converged to about 5%, except beside narrow peaks and in dips. Those at the Fermi level are averaged over about 0.1 eV, so beside a steep edge they take in its tail.", "The rest of the states lies in shells that aren't named, such as most elements' outer s, or in no orbital, as between the atoms. Most metals' empty p shells aren't projected on, so their neighbours' counts and shares take in part of that weight.", "The empty d shell of Sr is projected on for the shares, and not for the counts.", "The d shell of Sr is wide enough to take in part of the neighbours' states, so its weight at the Fermi level can be too high."], "structure": {"cell": {"a": 4.254, "c": 10.81}, "sites": [["Sr", "2a", 0, 0, 0], ["Cu", "2a", 0, 0, 0.3776], ["Ga", "2a", 0, 0, 0.6074], ["Ga", "4b", 0, 0.5, 0.256]], "relaxed_in": "r²SCAN", "starting_structure": "a guess, made by putting other elements into a known structure and scaling its cell"}, "values": {"filled_shells": {"Cu 3d": {"electrons_per_atom": 9.7, "centre_eV": -3.29, "lower_mark_eV": -3.9, "upper_mark_eV": -2.5}, "Ga 4s": {"electrons_per_atom": 1.2, "centre_eV": -6.11, "lower_mark_eV": -9.4, "upper_mark_eV": -1.8}, "Ga 4p": {"electrons_per_atom": 2.4, "centre_eV": -2.91, "lower_mark_eV": -7.5, "upper_mark_eV": -0.5}}, "states_at_the_fermi_level_per_eV_per_atom": 0.33, "mean_states_per_eV_per_atom_in_ranges_from_the_fermi_level": {"−1.5 to 0 eV": 0.46, "−0.3 to 0 eV": 0.35, "0 to 0.3 eV": 0.33, "0 to 1.5 eV": 0.27}, "shares_at_the_fermi_level_percent": {"Ga 4p": 57, "Sr 4d": 21, "Ga 4s": 10, "Cu 3d": 6, "the rest": 6}, "states_at_the_fermi_level_per_eV_per_atom_of_its_element": {"Sr 4d": 0.34, "Cu 3d": 0.097, "Ga 4s": 0.055, "Ga 4p": 0.31}}, "ground_state": {"method": "r²SCAN", "program": "our DFT code", "energy_above_hull_meV_per_atom": 6, "magnetic_order": "none"}, "notes_on_the_results": {"notes": ["Within 1.5 eV of the Fermi level the density of states, per eV and atom and averaged over about 0.1 eV, is highest (0.62) at −1.20 eV. Within 1.5 eV of the Fermi level it is lowest (0.15) at the upper end of that range."]}, "run_times": {"this_property": ["Our DFT code, r²SCAN single point with density of states, 2 runs (5 atoms, 9×9×9 k-mesh, 17×17×17 k-mesh for the density of states): 51 to 61 s each on 4 vCPUs.", "Of these, the runs added for the analysis of the shells (methods run: r²SCAN) used 3.4 vCPU-minutes.", "Of these, the runs added for the analysis of the Fermi level (methods run: r²SCAN) used 4.1 vCPU-minutes.", "A calculation may also rest on runs that weren't added for it."]}}